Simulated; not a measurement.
{"film": "amorphous In–Ga–Zn oxide (In:Ga:Zn = 2:1:2)", "defect": "an oxygen vacancy", "series": "Oxygen vacancies in amorphous In–Ga–Zn oxide (In:Ga:Zn = 2:1:2), from site to site", "method": "Plane-wave PAW DFT in our DFT code, at the one k-point (¼, ¼, ¼) and at the film's own fixed lattice. r²SCAN found the structures, with the middle of a smooth cutoff at 330 eV in the searches and then at 540 eV. HSE06, DD-PBE0 and HISS are single points at those structures, at 510 eV. DD-PBE0 has 1/ε∞ = 0.265 of exact exchange, by the film's calculated ε∞, and HISS is a double range-separated hybrid. An even number of electrons was relaxed without spin, and then tested for a lower magnetic state in r²SCAN, but in the hybrids only at saddles with a narrow gap. \"HSE06, relaxed\" is no single point, but has each structure converged again in HSE06. At each charge DFT relaxed starting structures about the site, and for a full shell that stayed there a learned potential proposed more. The lowest form at the site was taken, which needn't be the lowest in the cell. Where hops were searched, it then settled, step by step, into any lower minimum that it reaches with its electrons kept, either over less than 0.2 eV or, if that minimum is no hop away, by a way no higher than its lowest hop. Values are for the settled form unless they say otherwise. A vacancy lies at that O site of the perfect film which is left over when all O are matched to those by the least movement, so it can move while trapped electrons stay on some of the same metals. An ionised one often settles at another site, and its main level then includes that move. Annealing, which wasn't done, would let an ionised one find lower sites and the glass close up further about it, and so raise its levels. A hop moves an O or H by over 1.5 Å to another site, or changes what an H is bonded to. It keeps any trapped electrons at every minimum and saddle on its way, and in r²SCAN has a barrier back of at least 0.15 eV. Its barrier is r²SCAN's highest saddle over the start, with no zero-point energy or correction for images. Where it has several, those within 0.1 eV of that one were tested too, and some lower ones, as where its prefactor is large. Its rate adds the waiting time over any of them that lengthens the wait by a quarter or more in some method. An untested one may still be the slowest. A rate is along that one way, and counts no time in any minimum but the start. A hop's end may fall further. A single hop may be undone, so these aren't the activation energies of diffusion. Climbing-image nudged elastic bands (NEBs) ran towards the likeliest neighbouring minima. A saddle was sought at each hump, and any that converged was relaxed down both sides, until saddles, or NEBs with no hump, joined the two ends, or a few rounds had run. The lowest hops found are given, with each sort of end in turn. Rates are from harmonic transition-state theory with quantum modes and no thermal expansion, times Skodje and Truhlar's tunnelling factor for a parabolic barrier. A prefactor is one saddle's rate divided by exp(−barrier/kT), so it includes the zero-point energy, which the barrier leaves out. Every method's rate has r²SCAN's prefactor, in which any other mode within 15 cm⁻¹ of zero counts as 15. The modes are the whole cell's, at the lower cutoff. Structures and charges are r²SCAN's. In, Ga and Zn count as bonded to O within 2.65, 2.35 and 2.5 Å, and to H within 2.45, 2.2 and 2.25. A bond to O is broken or made if it passes that by 0.15 Å on both sides. Coordinates are in Å from the O, the vacant site, the H or the middle of two H.", "film's_making": "The film is modelled by 7 cubic, periodic and stoichiometric cells of 161 atoms, with no surface and no hydrogen of their own. A learned potential cooled each from a melt, at 10 K/ps from 1,900 to 700 K, at no pressure. 1 more of this film's cells was dropped for beginning to crystallise. r²SCAN relaxed the cells to zero pressure, though a cube keeps a shear stress of about 1 GPa, and aged them: it put a vacancy (neutral, and +2) or a proton at each O, or a hydride beside each metal atom, relaxed, undid that and relaxed again, and kept any form that was over 0.04 eV lower with no O–O or metal–metal bond. A wider search can still find lower ones. A sputtered or ALD film isn't made so, and its structure may differ.", "known_errors": "At 34 sites r²SCAN's search was repeated with twice the effort and another seed. Of their 50 lowest barriers, 37 stayed within 0.05 eV. The rest moved by a median of 24%, and three several-fold, mostly as the defect began in another form. At the full cutoff and with opposite finite differences, 12 hops' r²SCAN prefactors moved by 0.08 of a decade (root mean square; 20%), but the harmonic approximation itself wasn't tested. Converged again in cells eight times as large, in r²SCAN at the lower cutoff, 61 barriers moved by 0.10 eV (root mean square; 12% of their mean), and most where the defect rearranges the film widely. Nine more had saddles whose filled level lay over r²SCAN's conduction edge or within 0.3 eV of it, and at least four of those ionised. Even with their electrons kept at the defect, the nine fell by 25% on average (17% in HSE06 at those structures), and two by over 75%. At the same structures, 31 r²SCAN barriers differed in VASP by 0.05 eV (root mean square; 6%). Against the RPA at the same structures, 36 barriers of defects with H were on average 12% lower in r²SCAN, and 7 to 8% in HSE06 and DD-PBE0, while HISS's scattered by 12%. For 24 of bare vacancies, the root mean square difference was 5% in HSE06 and DD-PBE0, 10% in r²SCAN and 14% in HISS. ", "lab_check": "We found no measured barrier or rate that is known to be this defect's, so these values are unchecked. Models of films' anneals and transistors' drift that were built on like calculations have missed their tests against measurements.", "cell": {"atoms": "In28 Ga14 Zn28 O91", "side_Å": 12.76, "film's_density_g/cm³": 6.03}, "site": "cell 5, site 126 (In2Ga), an O that was chosen at random, apart from its cell's others", "charges": [{"charge": "+2", "start": {"vacant_O_site_in_the_perfect_film": {"its_metals_(and_how_many_O_each_has)": "Ga at 1.86 Å (5 O), In at 2.13 Å (5 O), In at 2.17 Å (6 O)", "Bader_charge_e": -1.28, "electron's_potential_energy_over_the_mean_at_O_eV": 0.25}}, "search": "12 relaxations at neighbouring places, 14 NEBs and 13 saddles", "hops": [{"hop": "the vacancy moves", "saddles_on_the_way": 1, "film's_change": {"furthest_move": "O by 1.92 Å", "move_over_0.5_Å": "6 O and 1 In", "bonds_broken": "3 In–O and 2 Zn–O", "bonds_made": "4 In–O, 1 Ga–O and 1 Zn–O"}, "saddle": {"its_unstable_mode_moves_most": "O", "moving_O's_metals": "Ga at 1.81 Å (4 O), Ga at 1.87 Å (4 O), In at 2.29 Å (6 O)", "atoms_within_3.5_Å_of_the_moving_O_xyz": "O 0.00 0.00 0.00; Ga -0.11 1.25 1.30; Ga -1.12 -0.68 -1.34; In 1.82 -1.23 -0.65; O 0.22 -1.84 -1.91; O 1.40 -1.77 1.41; In -0.65 -2.22 1.44; O 0.53 2.66 0.26; O -2.02 -1.86 -0.33; O -1.60 0.80 -2.26; O 1.26 0.98 2.49; In -0.36 2.65 -1.70; O -1.70 1.67 2.13; O 3.20 0.23 0.16; Zn 2.66 2.15 -0.04", "imaginary_wavenumber_cm⁻¹": 96}, "end": {"metals_about_the_emptied_site": "In2GaZn"}, "end_over_the_start_eV": {"r²SCAN": 0.05, "HSE06": 0.16, "DD-PBE0": 0.17, "HISS": 0.26, "HSE06, relaxed": 0.17}, "barrier_eV": {"r²SCAN": 0.5, "HSE06": 0.59, "DD-PBE0": 0.6, "HISS": 0.68, "HSE06, relaxed": 0.59}, "barrier's_range_across_methods": {"eV": 0.19, "percent_of_their_mean": 32}, "zero-point_change_eV": -0.01, "rates": {"100 °C": {"prefactor_THz": 1.5, "log10_of_the_rate_per_second": {"r²SCAN": 5.5, "HSE06": 4.2, "DD-PBE0": 4.0, "HISS": 2.9, "HSE06, relaxed": 4.2}, "range_in_decades": 2.5}, "250 °C": {"prefactor_THz": 1.5, "log10_of_the_rate_per_second": {"r²SCAN": 7.4, "HSE06": 6.5, "DD-PBE0": 6.4, "HISS": 5.6, "HSE06, relaxed": 6.5}, "range_in_decades": 1.8}, "400 °C": {"prefactor_THz": 1.5, "log10_of_the_rate_per_second": {"r²SCAN": 8.4, "HSE06": 7.7, "DD-PBE0": 7.6, "HISS": 7.0, "HSE06, relaxed": 7.7}, "range_in_decades": 1.4}}}, {"hop": "the vacancy moves", "saddles_on_the_way": 2, "film's_change": {"furthest_move": "O by 2.13 Å", "move_over_0.5_Å": "3 O and 2 Ga", "bonds_broken": "1 In–O and 2 Ga–O", "bonds_made": "3 Ga–O and 1 Zn–O"}, "saddle": {"its_unstable_mode_moves_most": "O", "moving_O's_metals": "Zn at 1.80 Å (4 O), In at 1.97 Å (5 O)", "atoms_within_3.5_Å_of_the_moving_O_xyz": "O 0.00 0.00 0.00; Zn -1.78 -0.10 0.25; In 1.21 -1.39 -0.69; O 2.67 0.22 -0.74; O -2.34 1.63 -0.58; O -2.25 -0.44 2.23; O 2.01 1.69 1.93; O 2.25 -2.25 0.99; Ga 2.82 1.76 0.26; In -1.01 2.34 -2.22; O -3.19 -1.27 -0.50; O 0.00 -3.34 -1.03; O 1.49 -1.52 -2.78", "imaginary_wavenumber_cm⁻¹": 98}, "end": {"metals_about_the_emptied_site": "InGaZn"}, "end_over_the_start_eV": {"r²SCAN": 0.01, "HSE06": 0.14, "DD-PBE0": 0.16, "HISS": 0.33, "HSE06, relaxed": 0.16}, "barrier_eV": {"r²SCAN": 0.77, "HSE06": 0.91, "DD-PBE0": 0.93, "HISS": 1.09, "HSE06, relaxed": 0.93}, "barrier's_range_across_methods": {"eV": 0.32, "percent_of_their_mean": 35}, "zero-point_change_eV": -0.06, "rates": {"100 °C": {"prefactor_THz": 24.0, "log10_of_the_rate_per_second": {"r²SCAN": 2.9, "HSE06": 1.1, "DD-PBE0": 0.9, "HISS": -1.4, "HSE06, relaxed": 0.9}, "range_in_decades": 4.3}, "250 °C": {"prefactor_THz": 19.0, "log10_of_the_rate_per_second": {"r²SCAN": 5.8, "HSE06": 4.5, "DD-PBE0": 4.3, "HISS": 2.7, "HSE06, relaxed": 4.4}, "range_in_decades": 3.1}, "400 °C": {"prefactor_THz": 17.0, "log10_of_the_rate_per_second": {"r²SCAN": 7.4, "HSE06": 6.4, "DD-PBE0": 6.3, "HISS": 5.0, "HSE06, relaxed": 6.3}, "range_in_decades": 2.4}}}, {"hop": "the vacancy moves", "saddles_on_the_way": 4, "film's_change": {"furthest_move": "O by 3.05 Å", "move_over_0.5_Å": "4 O and 1 Ga", "bonds_broken": "2 In–O and 1 Ga–O", "bonds_made": "2 In–O, 1 Ga–O and 1 Zn–O"}, "saddle": {"its_unstable_mode_moves_most": "O", "moving_O's_metals": "In at 2.05 Å (5 O), In at 2.07 Å (5 O)", "atoms_within_3.5_Å_of_the_moving_O_xyz": "O 0.00 0.00 0.00; In 0.74 0.63 1.81; In -0.60 -1.17 -1.59; O 0.59 -2.62 -0.52; O 0.48 2.55 1.02; Ga 1.04 2.50 -0.67; Ga -0.35 -2.59 1.15; Zn 2.39 -1.68 -0.11; O 2.70 -0.31 1.28; O 0.38 -0.12 -3.11; O -1.81 -1.78 1.98; O -2.16 -0.11 -2.50; O -1.77 1.11 2.67", "imaginary_wavenumber_cm⁻¹": 180}, "end": {"metals_about_the_emptied_site": "In3Ga"}, "end_over_the_start_eV": {"r²SCAN": 0.2, "HSE06": 0.26, "DD-PBE0": 0.26, "HISS": 0.36, "HSE06, relaxed": 0.27}, "barrier_eV": {"r²SCAN": 1.33, "HSE06": 1.42, "DD-PBE0": 1.43, "HISS": 1.59, "HSE06, relaxed": 1.44}, "barrier's_range_across_methods": {"eV": 0.25, "percent_of_their_mean": 17}, "zero-point_change_eV": -0.02, "rates": {"100 °C": {"prefactor_THz": 0.7, "log10_of_the_rate_per_second": {"r²SCAN": -6.2, "HSE06": -7.4, "DD-PBE0": -7.5, "HISS": -9.6, "HSE06, relaxed": -7.6}, "range_in_decades": 3.4}, "250 °C": {"prefactor_THz": 0.59, "log10_of_the_rate_per_second": {"r²SCAN": -1.1, "HSE06": -1.9, "DD-PBE0": -2.0, "HISS": -3.5, "HSE06, relaxed": -2.1}, "range_in_decades": 2.4}, "400 °C": {"prefactor_THz": 0.55, "log10_of_the_rate_per_second": {"r²SCAN": 1.8, "HSE06": 1.1, "DD-PBE0": 1.0, "HISS": -0.1, "HSE06, relaxed": 1.0}, "range_in_decades": 1.9}}}]}], "note_on_the_runs": "A run of rough relaxations has up to four, with the time of all and the steps of the longest.", "run_times": ["rough r²SCAN relaxations of a search, in our DFT code, 3 runs (160 atoms): 419 to 525 s each on 8 vCPUs (AMD EPYC).", "rough r²SCAN bands, with their saddles and descents, in our DFT code, 14 runs (160 atoms): 136 to 980 s each on 8 vCPUs (AMD EPYC).", "r²SCAN saddle search and single point, in our DFT code, 3 runs (160 atoms): 248 to 279 s each on 8 vCPUs (AMD EPYC).", "single points in HSE06, DD-PBE0, HISS, with the search for lower states, in our DFT code, 6 runs (160 atoms): 39 to 57 s each on one H200.", "HSE06 saddle search and single point, in our DFT code, 3 runs (160 atoms): 29 to 33 s each on one H200.", "r²SCAN relaxation and single point, in our DFT code, 3 runs (160 atoms): 215 to 230 s each on 8 vCPUs (AMD EPYC).", "HSE06 relaxation and single point, in our DFT code, 3 runs (160 atoms): 19 to 25 s each on one H200.", "the whole cell's rough r²SCAN force constants, by finite differences, in our DFT code, 4 runs (160 atoms): 178 to 197 s each on one H200."]}